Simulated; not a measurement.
{"property": "ideal tensile strength", "host": "Mo", "host_structure": "bcc", "load": "tension along [1 0 0]", "guest": "Mg on 1 of 16 Mo sites", "cell": "Mo15Mg", "series": ["The ideal strength of bcc Mo in tension along [1 0 0], with a guest on 1 of 16 Mo sites", "The ideal strength of bcc Mo in tension along [1 0 0], by its share of Mg on Mo sites"], "definition": "The crystal is stretched along [1 0 0], which is z, with its atoms and the other five stresses relaxed. The x axis is along [0 1 0]. The guests form an ordered, neutral superlattice, whether or not so much would dissolve. Its planes of guests can set the peak, so a random solution's strength may be quite different. The ideal strength is the first peak of the true stress against the engineering strain, along a path that keeps the cell's periodicity and the symmetry that the load leaves. It is an upper bound for a crystal with no defects, and real ones usually fail far below it.", "method": "r²SCAN, PBEsol and RPBE each relaxed the crystal and followed its own path, in VASP 6.6.1 (a patched build), in a cell of 16 atoms with 432 k-points and Methfessel–Paxton smearing of 0.2 eV. All values are from plane waves to 600 eV and the PAW datasets Mo_sv_GW and Mg. Stresses were corrected for the basis's Pulay stress. An optimiser of ours relaxed whatever the load's symmetry leaves free, until what was left should change the stress by about 1% or 0.02 GPa, though a point, even the peak, can be some 6% high where the crystal is about to give way. The highest point was then nudged, within that symmetry, and relaxed again more tightly. A fall of under 2% or 0.12 GPa isn't counted as a peak. The peak is the highest calculated point, so its strain can be off by half a step, and its stress can be about 2% low. The runs had no spin, and at the highest stress a start from parallel moments found no lower state. With no load, the cell was also relaxed from a shake, which found nothing over 0.015 eV lower. The pure host's path, on its own usual k-mesh, was tested near its highest stress, and further back if it was unstable there. The test took the phonons by finite displacements (Phonopy), at the 32 wavevectors of a supercell of 32 atoms with 216 k-points, and long waves in every direction from the elastic constants under that stress. It misses instabilities at other wavevectors, and any that has healed by that strain. Wavevectors are in the conventional cell's reciprocal vectors. There is no spin–orbit coupling, zero-point motion or temperature.", "known_errors": "Values of this sort haven't been checked against measurements. In a sample of cases, a finer k-mesh with less smearing moved most peaks by under 1%, but several metals' by up to 7%. Where a curve pauses, the mesh can also decide whether that pause counts as the first peak, and so change the value severalfold. Single points in a second code, our DFT code, on the same structures gave most peak stresses within 2%, and all over 1 GPa within 6%. A metal's first slope is less certain than its peak. In tests of a metal with a guest, the finer mesh moved changes from the pure host of under 20% by up to 2 percentage points, so a smaller change means little.", "peak_stress_GPa": {"r2SCAN": 26.8, "PBEsol": 25.7, "RPBE": 23.1}, "agreement": "The methods span 3.7 GPa, or 15% of their mean size.", "strain_at_the_peak_percent": {"r2SCAN": 13.6, "PBEsol": 12.5, "RPBE": 12.5}, "how_the_path_ends": {"r2SCAN, PBEsol and RPBE": "The stress passes through a smooth peak."}, "earlier_instability": "Whether a distortion that the path forbids sets in earlier wasn't tested. In r²SCAN, in the pure host, no tested phonon or long wave is clearly unstable at a strain of 12.5%, where the stress is 100% of its highest.", "pure_host_peak_stress_on_the_same_k_points_GPa": {"r2SCAN": 31.6, "PBEsol": 30.1, "RPBE": 27.4}, "change_from_the_pure_host_percent": {"r2SCAN": -15.1, "PBEsol": -14.5, "RPBE": -15.6}, "agreement_on_the_change": "The methods agree on the sign. They span 1.1 percentage points, or 7% of their mean size.", "unstrained_crystal": {"space_group": "Pm-3m (221)", "conventional_cell_to_which_the_indices_refer_as_a_mean_over_the_supercell": {"r2SCAN": {"a_ang": 3.154}, "PBEsol": {"a_ang": 3.134}, "RPBE": {"a_ang": 3.18}}, "volume_that_the_guest_adds_good_to_about_1_r2SCAN_ang3": 0.7, "structure_r2SCAN": {"cell_ang": [[0.0, 6.308, 0.0], [6.308, 0.0, 0.0], [0.0, 0.0, -6.308]], "atoms_ang": ["Mo 1.598 4.711 -4.711", "Mo 4.711 1.598 -4.711", "Mo 0.000 0.000 -3.154", "Mo 1.598 1.598 -1.598", "Mo 3.154 0.000 0.000", "Mo 0.000 3.154 0.000", "Mo 1.598 1.598 -4.711", "Mo 3.154 3.154 -3.154", "Mo 4.711 1.598 -1.598", "Mo 1.598 4.711 -1.598", "Mo 3.154 3.154 0.000", "Mo 4.711 4.711 -4.711", "Mo 0.000 3.154 -3.154", "Mo 3.154 0.000 -3.154", "Mo 4.711 4.711 -1.598", "Mg 0.000 0.000 0.000"]}}, "path_r2SCAN": {"columns": ["strain_percent", "stress_GPa", "energy_meV_per_atom", "volume_change_percent", "strain_along_x_percent", "strain_along_y_percent", "the_Mo–Mo_bond_that_stretches_most_ang"], "rows": ["0.0 | 0.02 | 0.0 | 0.0 | 0.0 | 0.0 | 3.195", "1.0 | 3.46 | 1.7 | 0.5 | -0.3 | -0.3 | 3.231", "2.5 | 8.26 | 10.3 | 1.2 | -0.7 | -0.7 | 3.285", "5.0 | 15.1 | 38.6 | 2.3 | -1.3 | -1.3 | 3.377", "7.5 | 20.5 | 81.0 | 3.4 | -1.9 | -1.9 | 3.468", "10.0 | 24.5 | 133.8 | 4.3 | -2.6 | -2.6 | 3.558", "12.5 | 26.6 | 193.1 | 5.0 | -3.4 | -3.4 | 3.659", "13.6 | 26.8 | 218.7 | 5.2 | -3.7 | -3.7 | 3.709", "15.0 | 26.4 | 253.6 | 5.5 | -4.2 | -4.2 | 3.773", "17.5 | 24.8 | 310.6 | 5.7 | -5.2 | -5.2 | 3.888"]}, "path_PBEsol_strain_percent_and_stress_GPa": "0.0 0.0; 1.0 3.36; 2.5 8.04; 5.0 14.8; 7.5 20.2; 10.0 24.1; 12.5 25.7; 15.0 25.0", "path_RPBE_strain_percent_and_stress_GPa": "0.0 0.0; 1.0 3.07; 2.5 7.3; 5.0 13.4; 7.5 18.1; 10.0 21.6; 12.5 23.1; 15.0 22.6", "at_the_highest_stress_r2SCAN": {"space_group": "P4/mmm (123)", "stresses_xx_yy_zz_yz_xz_xy_GPa_tension_positive": [0.0, 0.0, 26.8, 0.0, 0.0, 0.0], "bonds_in_the_cell_with_their_lengths_unstrained_and_here_ang": ["4 Mo–Mo: 3.20 to 3.71", "2 Mo–Mg: 3.15 to 3.58", "6 Mo–Mo: 3.15 to 3.58", "4 Mo–Mo: 3.11 to 3.45", "8 Mo–Mo: 2.72 to 2.83", "16 Mo–Mo: 2.74 to 2.84", "8 Mo–Mg: 2.77 to 2.85", "4 more sets", "12 Mo–Mo: 3.15 to 3.04", "4 Mo–Mg: 3.15 to 3.04", "8 Mo–Mo: 3.20 to 3.05"], "structure": {"cell_ang": [[0.0, 6.073, 0.0], [6.073, 0.0, 0.0], [0.0, 0.0, -7.163]], "atoms_ang": ["Mo 1.526 4.547 -5.309", "Mo 4.547 1.526 -5.309", "Mo 0.000 0.000 -3.582", "Mo 1.526 1.526 -1.854", "Mo 3.037 0.000 0.000", "Mo 0.000 3.037 0.000", "Mo 1.526 1.526 -5.309", "Mo 3.037 3.037 -3.582", "Mo 4.547 1.526 -1.854", "Mo 1.526 4.547 -1.854", "Mo 3.037 3.037 0.000", "Mo 4.547 4.547 -5.309", "Mo 0.000 3.037 -3.582", "Mo 3.037 0.000 -3.582", "Mo 4.547 4.547 -1.854", "Mg 0.000 0.000 0.000"]}}, "run_times": ["r²SCAN relaxation of the crystal, in VASP, 2 runs (1 atoms): 29 to 178 s each on 16 vCPUs (AMD EPYC).", "r²SCAN relaxations of the crystal with its guest, in VASP (16 atoms): 1,812 s on 32 vCPUs (AMD EPYC).", "r²SCAN relaxations along the path, in VASP, 4 runs (16 atoms): 1,269 to 1,670 s each on 32 vCPUs (AMD EPYC).", "r²SCAN relaxations along the path, in VASP, 2 runs (1 atoms): 404 to 839 s each on 16 vCPUs (AMD EPYC).", "r²SCAN phonons and stiffness of the unstrained crystal, in VASP (32 atoms): 2,504 s on 32 vCPUs (Intel Xeon).", "r²SCAN phonons and stiffness of the strained crystal, in VASP (32 atoms): 2,670 s on 32 vCPUs (Intel Xeon).", "r²SCAN single point at the peak, and a trial of moments, in VASP (16 atoms): 1,405 s on 32 vCPUs (AMD EPYC).", "PBEsol relaxation of the crystal, in VASP (16 atoms): 250 s on 32 vCPUs (Intel Xeon).", "PBEsol relaxations along the path, in VASP, 2 runs (16 atoms): 1,353 to 1,412 s each on 32 vCPUs (AMD EPYC, Intel Xeon).", "PBEsol relaxation of the crystal, in VASP (1 atoms): 20 s on 16 vCPUs (AMD EPYC).", "PBEsol relaxations along the path, in VASP (1 atoms): 135 s on 16 vCPUs (AMD EPYC).", "RPBE relaxation of the crystal, in VASP (16 atoms): 345 s on 32 vCPUs (AMD EPYC).", "RPBE relaxations along the path, in VASP, 2 runs (16 atoms): 1,220 to 1,337 s each on 32 vCPUs (AMD EPYC).", "RPBE relaxation of the crystal, in VASP (1 atoms): 20 s on 16 vCPUs (AMD EPYC).", "RPBE relaxations along the path, in VASP (1 atoms): 184 s on 16 vCPUs (AMD EPYC)."]}